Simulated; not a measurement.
{"formula": "ScSi4B18C", "space_group": "C2/m", "property": "effective masses", "method": {"name": "r²SCAN without spin–orbit coupling or phonons, as the bare bands' conductivity masses, averaged over each edge's carriers at 300 K", "program": "The DFT code and BoltzTraP2 26.3.1", "known_error": "In our tests against HSE06 with spin–orbit coupling, r²SCAN's mean masses were 8% off for the electrons of 12 semiconductors and 13% off for the holes of nine, which were mostly too light."}, "notes": ["A carrier's mass is the harmonic mean over directions.", "The distance to the next band is the least at one k-point, among the states within 0.1 eV of the edge.", "Coordinates of k are in the reciprocal axes of the conventional cell.", "The remaining notes are on the crystal's structure and ground state.", "In an intermetallic compound, boride, carbide or silicide of a transition metal, the gap in r²SCAN can be too wide as well as too narrow."], "structure": {"cell": {"a": 12.193, "b": 9.961, "c": 7.83, "beta": 104.95}, "sites": [["Sc", "4e", 0.25, 0.25, 0], ["Si", "4i", 0.0715, 0, 0.9273], ["Si", "4i", 0.2357, 0, 0.1572], ["Si", "8j", 0.0403, 0.1932, 0.7575], ["B", "4i", 0.376, 0, 0.0627], ["B", "4i", 0.4881, 0, 0.7694], ["B", "8j", 0.035, 0.356, 0.9135], ["B", "8j", 0.1101, 0.41, 0.1265], ["B", "8j", 0.118, 0.2045, 0.393], ["B", "8j", 0.142, 0.3705, 0.4881], ["B", "8j", 0.1574, 0.2192, 0.6246], ["B", "8j", 0.1972, 0.3235, 0.3007], ["B", "8j", 0.2117, 0.0851, 0.5219], ["B", "8j", 0.2386, 0.1537, 0.325], ["C", "4i", 0.4482, 0, 0.5509]], "relaxed_in": "r²SCAN", "starting_structure": "a guess, made by putting other elements into another crystal's structure, and relaxing or resizing it with learned potentials"}, "values": {"electron_mass_mₑ": 0.84, "electron_masses_by_direction_mₑ": {"at 21° from the normal to the ab plane": 0.75, "along b": 0.77, "at 7° from [10−1]": 1.1}, "electron_density_of_states_mass_mₑ": 0.78, "effective_density_of_conduction_states_at_300_K_per_cm3": 1.7e+19, "conduction_bottom_at": "Γ", "distance_to_the_next_conduction_band_eV": 0.08, "hole_mass_mₑ": 0.81, "hole_masses_by_direction_mₑ": {"along [101]": 0.48, "along b": 1.0, "at 22° from c": 1.6}, "hole_density_of_states_mass_mₑ": 2.3, "effective_density_of_valence_states_at_300_K_per_cm3": 9e+19, "valence_top_at": "near k = (0.52, 0.03, −0.22)", "distance_to_the_next_valence_band_eV": 0.0}, "ground_state": {"method": "r²SCAN", "program": "dft", "energy_above_hull_meV_per_atom": 0, "magnetic_order": "none"}, "run_times": {"this_property": ["r²SCAN single point with band energies, 7 runs (48 atoms, 24 k-points): from 10 s (bands at 1 k-point) to 1.8 min (bands at 263 k-points) on 16 vCPUs, summing to 5.5 min.", "BoltzTraP2, band interpolation and Boltzmann transport (48 atoms, 8 bands, 671 irreducible k-points): 35 s on 4 vCPUs (AMD EPYC).", "Together these used 90 vCPU-minutes."]}}